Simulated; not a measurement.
{"formula": "BaLuGe4N7", "space_group": "P6_3mc", "property": "orbital make-up of the electronic states", "method": {"name": "r²SCAN, with Löwdin's projections of the states", "program": "our DFT code", "known_error": "In our tests on 61 crystals, our DFT code and VASP agreed within 0.05 eV on a centre and 1 point on a share nine times in ten, but another choice of orbitals often changes a share by 10 to 60% of itself, and typically moves a centre by 0.1 eV, or by 0.3 for an early metal's d and 0.7 for a metal's p."}, "notes": ["Our DFT code projects the states on free atoms' orbitals, made orthogonal by Löwdin's method, and our own script averages over energy, so counts and shares are approximate.", "A shell's centre is the mean energy of the middle 80% of its filled states, over all its element's atoms, and its marks are the means around their 10% and 90% points. Its count includes its share of the bonds, so a formally empty shell has one too.", "What a shell has below the lowest energy that is counted, as in the 2s bands of N, O and F, is left out, so its count can be short.", "Energies are from the valence-band top, and states are counted down to −12 eV, or −17 for Ba 5p and Ge 4s. A shell may have gaps between its marks, so its centre is a mean and needn't be a level. Weight in a distant band can pull a mark far out, and the centre too.", "The shares of the highest filled and the lowest empty state are means over any states that are degenerate with them. Those within 0.3 eV can differ, since a flatter band nearby can outweigh that state.", "The empty d shell of Ba is projected on for the shares, and not for the counts.", "The d shells of Ba and Lu are wide enough to take in part of the neighbours' states, so their weight in the filled states can be too high.", "r²SCAN puts Lu's filled 4f levels too high, so their centre is too shallow.", "These states are calculated without spin–orbit coupling, which would split Ba 5p and Lu 4f.", "The remaining notes are on the crystal's structure and ground state.", "The gap in r²SCAN is typically 20 to 30% too narrow, by our tests."], "caution": "Some of these results are doubtful; see the notes after them.", "structure": {"cell": {"a": 6.245, "c": 10.192}, "sites": [["Ba", "2b", "1/3", "2/3", 0], ["Lu", "2b", "1/3", "2/3", 0.3733], ["Ge", "2a", 0, 0, 0.4476], ["Ge", "6c", 0.1735, 0.8265, 0.6836], ["N", "2a", 0, 0, 0.2555], ["N", "6c", 0.1597, 0.8403, 0.5043], ["N", "6c", 0.4947, 0.5053, 0.7425]], "relaxed_in": "r²SCAN", "starting_structure": "a guess, made by putting other elements into another crystal's structure, and relaxing or resizing it with learned potentials"}, "values": {"filled_shells": {"Ba 5p": {"electrons_per_atom": 5.9, "centre_eV": -11.53, "lower_mark_eV": -11.7, "upper_mark_eV": -10.9}, "Lu 5d": {"electrons_per_atom": 1.4, "centre_eV": -2.82, "lower_mark_eV": -6.6, "upper_mark_eV": -0.8}, "Lu 4f": {"electrons_per_atom": 14.0, "centre_eV": -2.31, "lower_mark_eV": -2.6, "upper_mark_eV": -1.9}, "Ge 4s": {"electrons_per_atom": 0.8, "centre_eV": -9.69, "lower_mark_eV": -15.9, "upper_mark_eV": -5.2}, "Ge 4p": {"electrons_per_atom": 1.2, "centre_eV": -4.35, "lower_mark_eV": -7.3, "upper_mark_eV": -2.4}, "N 2p": {"electrons_per_atom": 4.3, "centre_eV": -2.8, "lower_mark_eV": -6.8, "upper_mark_eV": -0.5}}, "shares_within_0.3_eV_of_the_valence_band_top_percent": {"N 2p": 91, "Ba 5d": 2, "Lu 4f": 2, "Lu 5d": 1, "Ge 4p": 1, "the rest": 3}, "shares_within_0.3_eV_of_the_conduction_band_bottom_percent": {"Ge 4s": 27, "Ge 4p": 17, "N 2p": 10, "Lu 5d": 2, "the rest": 44}, "shares_of_the_highest_filled_state_percent": {"N 2p": 94, "Lu 4f": 1, "Lu 5d": 1, "Ba 5d": 1, "Ge 4p": 1, "the rest": 2}, "shares_of_the_lowest_empty_state_percent": {"Ge 4s": 28, "Ge 4p": 16, "N 2p": 5, "Lu 5d": 1, "the rest": 49}}, "ground_state": {"method": "r²SCAN", "program": "our DFT code", "energy_above_hull_meV_per_atom": 0, "magnetic_order": "none"}, "notes_on_the_results": {"notes": ["The highest energy at which Ba 5p holds most of the states is −11.37 eV, and the next band begins 2.50 eV above that.", "The rest of the states lies in shells that aren't named, such as most elements' outer s, or in no orbital, as between the atoms. At the conduction-band bottom it is so large that the named shells are a poor description. Most metals' empty p shells aren't projected on, so their neighbours' counts and shares take in part of that weight."]}, "run_times": {"this_property": ["Our DFT code, r²SCAN single point with density of states, 2 runs (26 atoms, 75 k-points, 600-point k-mesh for the density of states): 68 to 87 s each on 16 vCPUs (Intel Xeon).", "Of these, the runs added for the analysis of the shells (methods run: r²SCAN) used 23 vCPU-minutes.", "Of these, the runs added for the analysis of the band edges (methods run: r²SCAN) used 18 vCPU-minutes.", "A calculation may also rest on runs that weren't added for it."]}}